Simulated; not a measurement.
{"series": "Wet etching by F⁻, with 1 further water molecule: Si–SiH₃, with H or OH on the centre", "what_changes": "the number of OH groups on the centre", "about": "These values are gathered from the members' own records, and the series may have further members that aren't given here. A pair of members is compared in the methods that have both. The methods disagree on it if two put it in opposite orders, each by more than any stated margin, and it's otherwise too close to tell if one is within that margin. Signs are counted likewise. A percentage is null where the mean size is within the margin. Agreement between methods doesn't show that they're right.", "quantities": [{"quantity": "the free-energy barrier at 25 °C, in kJ/mol, as the largest rise from the separate reactants, their complex or an intermediate", "methods_and_checks": ["Each cluster is a free molecule, whose name gives the bond that breaks after a dash, or as atoms 1 and 2 of its SMILES, and one step's rate isn't a film's etch rate. The functionals' values are def2-TZVPD single points by PySCF 2.15.1, in SMD water unless another continuum is named, on B3LYP-D4's structures, which a learned potential proposed, and with B3LYP-D4's vibrations. Any CCSD(T) is Psi4 1.11's DLPNO, with MP2's correction to the basis limit and ωB97M-V's solvation. The separate reactants are the cluster alone, and the etchant with its waters, each at 1 mol/L but for water, which is pure. Every method's barrier is along the path whose top is the lowest found by ωB97M-V, though it may start from a minimum beside that path, and every method's highest free energy is on that same path, which needn't be the lowest by the other methods. These calculations missed their check against measurements. ωB97M-V's barriers are 13 kJ/mol (17%) off on average for molecules in water, and order 49 of 53 clearly different pairs rightly, but its differences are about as far off as the measured ones are large. Against films' etch rates it's 27 kJ/mol (30%) off for Si, Ge and their compounds, and 44 (54%) too low for metals' oxides. It orders only 24 of 35 clear pairs of films rightly, and wrongly makes nitride faster than silica in dilute HF, and Ge slower than Si in H₂O₂.", "The continuum alone hydrates a small ion too weakly, so with few waters the separate reactants lie too high, by tens of kJ/mol where there are none, and the levels above them are too low. The barrier can still be much higher, with so little water to carry a proton or hydrate the group that leaves."], "members": [{"member": "SiH₃–SiH₃", "note": "Associative. Its record lists a doubt.", "ωB97M-V": 45.3, "PBE0-D3(BJ)": 58.1, "r²SCAN-D4": 52.3, "LC-ωPBE-D3(BJ)": 72.3, "CCSD(T)": 49.7, "ωB97M-V in C-PCM": 43.2}, {"member": "Si(OH)₃–SiH₃", "note": "Associative.", "ωB97M-V": 15.8, "PBE0-D3(BJ)": 27.8, "r²SCAN-D4": 23.3, "LC-ωPBE-D3(BJ)": 31.5, "CCSD(T)": 19.7, "ωB97M-V in C-PCM": 19.7}], "agreement": {"margin": 4.0, "all methods": {"on_each_member's_sign": {"agree": 2, "disagree": 0}, "on_each_pair's_order": {"agree": 1, "disagree": 0}}, "PBE0-D3(BJ) against ωB97M-V": {"on_each_member's_sign": {"agree": 2, "disagree": 0}, "on_each_pair's_order": {"agree": 1, "disagree": 0}, "mean_difference": 12.4, "mean_absolute_difference_as_percent_of_the_mean_size": 40.6, "mean_absolute_difference_in_changes_between_members_as_percent_of_their_mean_size": 2.7}, "r²SCAN-D4 against ωB97M-V": {"on_each_member's_sign": {"agree": 2, "disagree": 0}, "on_each_pair's_order": {"agree": 1, "disagree": 0}, "mean_difference": 7.25, "mean_absolute_difference_as_percent_of_the_mean_size": 23.7, "mean_absolute_difference_in_changes_between_members_as_percent_of_their_mean_size": 1.7}, "LC-ωPBE-D3(BJ) against ωB97M-V": {"on_each_member's_sign": {"agree": 2, "disagree": 0}, "on_each_pair's_order": {"agree": 1, "disagree": 0}, "mean_difference": 21.4, "mean_absolute_difference_as_percent_of_the_mean_size": 69.9, "mean_absolute_difference_in_changes_between_members_as_percent_of_their_mean_size": 38.3}, "CCSD(T) against ωB97M-V": {"on_each_member's_sign": {"agree": 2, "disagree": 0}, "on_each_pair's_order": {"agree": 1, "disagree": 0}, "mean_difference": 4.15, "mean_absolute_difference_as_percent_of_the_mean_size": 13.6, "mean_absolute_difference_in_changes_between_members_as_percent_of_their_mean_size": 1.7}, "ωB97M-V in C-PCM against ωB97M-V": {"on_each_member's_sign": {"agree": 2, "disagree": 0}, "on_each_pair's_order": {"agree": 1, "disagree": 0}, "mean_difference": 0.9, "mean_absolute_difference_as_percent_of_the_mean_size": 9.8, "mean_absolute_difference_in_changes_between_members_as_percent_of_their_mean_size": 20.3}}}, {"quantity": "the path's highest free energy above the separate reactants at 25 °C, in kJ/mol", "methods_and_checks": ["Each cluster is a free molecule, whose name gives the bond that breaks after a dash, or as atoms 1 and 2 of its SMILES, and one step's rate isn't a film's etch rate. The functionals' values are def2-TZVPD single points by PySCF 2.15.1, in SMD water unless another continuum is named, on B3LYP-D4's structures, which a learned potential proposed, and with B3LYP-D4's vibrations. Any CCSD(T) is Psi4 1.11's DLPNO, with MP2's correction to the basis limit and ωB97M-V's solvation. The separate reactants are the cluster alone, and the etchant with its waters, each at 1 mol/L but for water, which is pure. Every method's barrier is along the path whose top is the lowest found by ωB97M-V, though it may start from a minimum beside that path, and every method's highest free energy is on that same path, which needn't be the lowest by the other methods. These calculations missed their check against measurements. ωB97M-V's barriers are 13 kJ/mol (17%) off on average for molecules in water, and order 49 of 53 clearly different pairs rightly, but its differences are about as far off as the measured ones are large. Against films' etch rates it's 27 kJ/mol (30%) off for Si, Ge and their compounds, and 44 (54%) too low for metals' oxides. It orders only 24 of 35 clear pairs of films rightly, and wrongly makes nitride faster than silica in dilute HF, and Ge slower than Si in H₂O₂.", "The continuum alone hydrates a small ion too weakly, so with few waters the separate reactants lie too high, by tens of kJ/mol where there are none, and the levels above them are too low. The barrier can still be much higher, with so little water to carry a proton or hydrate the group that leaves."], "members": [{"member": "SiH₃–SiH₃", "ωB97M-V": 45.3, "PBE0-D3(BJ)": 58.1, "r²SCAN-D4": 52.3, "LC-ωPBE-D3(BJ)": 72.3, "CCSD(T)": 49.7, "ωB97M-V in C-PCM": 43.2}, {"member": "Si(OH)₃–SiH₃", "ωB97M-V": 1.4, "PBE0-D3(BJ)": 8.7, "r²SCAN-D4": -0.7, "LC-ωPBE-D3(BJ)": 20.6, "CCSD(T)": 5.3, "ωB97M-V in C-PCM": 1.3}], "agreement": {"margin": 4.0, "all methods": {"on_each_member's_sign": {"agree": 1, "disagree": 0, "too_close_to_tell": 1}, "on_each_pair's_order": {"agree": 1, "disagree": 0}}, "PBE0-D3(BJ) against ωB97M-V": {"on_each_member's_sign": {"agree": 1, "disagree": 0, "too_close_to_tell": 1}, "on_each_pair's_order": {"agree": 1, "disagree": 0}, "mean_difference": 10.1, "mean_absolute_difference_as_percent_of_the_mean_size": 43.0, "mean_absolute_difference_in_changes_between_members_as_percent_of_their_mean_size": 12.5}, "r²SCAN-D4 against ωB97M-V": {"on_each_member's_sign": {"agree": 1, "disagree": 0, "too_close_to_tell": 1}, "on_each_pair's_order": {"agree": 1, "disagree": 0}, "mean_difference": 2.45, "mean_absolute_difference_as_percent_of_the_mean_size": 19.5, "mean_absolute_difference_in_changes_between_members_as_percent_of_their_mean_size": 20.7}, "LC-ωPBE-D3(BJ) against ωB97M-V": {"on_each_member's_sign": {"agree": 1, "disagree": 0, "too_close_to_tell": 1}, "on_each_pair's_order": {"agree": 1, "disagree": 0}, "mean_difference": 23.1, "mean_absolute_difference_as_percent_of_the_mean_size": 98.9, "mean_absolute_difference_in_changes_between_members_as_percent_of_their_mean_size": 17.8}, "CCSD(T) against ωB97M-V": {"on_each_member's_sign": {"agree": 1, "disagree": 0, "too_close_to_tell": 1}, "on_each_pair's_order": {"agree": 1, "disagree": 0}, "mean_difference": 4.15, "mean_absolute_difference_as_percent_of_the_mean_size": 17.8, "mean_absolute_difference_in_changes_between_members_as_percent_of_their_mean_size": 1.1}, "ωB97M-V in C-PCM against ωB97M-V": {"on_each_member's_sign": {"agree": 1, "disagree": 0, "too_close_to_tell": 1}, "on_each_pair's_order": {"agree": 1, "disagree": 0}, "mean_difference": -1.1, "mean_absolute_difference_as_percent_of_the_mean_size": 4.7, "mean_absolute_difference_in_changes_between_members_as_percent_of_their_mean_size": 4.6}}}]}